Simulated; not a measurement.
{"formula": "Ca5Sn3F", "space_group": "I4/mcm", "property": "orbital make-up of the electronic states", "method": {"name": "r²SCAN, with Löwdin's projections of the states", "program": "our DFT code", "known_error": "In our tests on 61 crystals, our DFT code and VASP agreed within 0.05 eV on a centre and 1 point on a share nine times in ten, but another choice of orbitals often changes a share by 10 to 60% of itself, and typically moves a centre by 0.1 eV, or by 0.3 for an early metal's d and 0.7 for a metal's p."}, "notes": ["Our DFT code projects the states on free atoms' orbitals, made orthogonal by Löwdin's method, and our own script averages over energy, so counts and shares are approximate.", "A shell's centre is the mean energy of the middle 80% of its filled states, over all its element's atoms, and its marks are the means around their 10% and 90% points. Its count includes its share of the bonds, so a formally empty shell has one too.", "What a shell has below the lowest energy that is counted, as in the 2s bands of N, O and F, is left out, so its count can be short.", "Energies are from the Fermi level, and states are counted down to −12 eV, or −17 for Sn 5s. A shell may have gaps between its marks, so its centre is a mean and needn't be a level. Weight in a distant band can pull a mark far out, and the centre too.", "Densities of states are of both spins, and are converged to about 5%, except beside narrow peaks and in dips. Those at the Fermi level are averaged over about 0.1 eV, so beside a steep edge they take in its tail.", "The rest of the states lies in shells that aren't named, such as most elements' outer s, or in no orbital, as between the atoms. Most metals' empty p shells aren't projected on, so their neighbours' counts and shares take in part of that weight.", "The empty d shell of Ca is projected on for the shares, and not for the counts.", "The d shell of Ca is wide enough to take in part of the neighbours' states, so its weight at the Fermi level can be too high.", "These states are calculated without spin–orbit coupling, which would split Sn 5p."], "caution": "The crystal's structure or ground state is in some doubt; see the notes after the results.", "values": {"filled_shells": {"Sn 5s": {"electrons_per_atom": 1.7, "centre_eV": -6.73, "lower_mark_eV": -8.1, "upper_mark_eV": -4.7}, "Sn 5p": {"electrons_per_atom": 4.1, "centre_eV": -1.3, "lower_mark_eV": -2.8, "upper_mark_eV": -0.3}, "F 2p": {"electrons_per_atom": 5.8, "centre_eV": -7.35, "lower_mark_eV": -7.4, "upper_mark_eV": -7.2}}, "states_at_the_fermi_level_per_eV_per_atom": 0.58, "mean_states_per_eV_per_atom_in_ranges_from_the_fermi_level": {"−1.5 to 0 eV": 0.7, "−0.3 to 0 eV": 0.54, "0 to 0.3 eV": 0.37, "0 to 1.5 eV": 0.2}, "shares_at_the_fermi_level_percent": {"Sn 5p": 60, "Ca 3d": 37, "the rest": 3}, "states_at_the_fermi_level_per_eV_per_atom_of_its_element": {"Ca 3d": 0.38, "Sn 5s": 0.003, "Sn 5p": 1.04, "F 2p": 0.01}}, "structure": {"cell": {"a": 8.153, "c": 15.006}, "sites": [["Ca", "4c", 0, 0, 0], ["Ca", "16l", 0.1597, 0.6597, 0.1523], ["Sn", "4a", 0, 0, 0.25], ["Sn", "8h", 0.3734, 0.8734, 0], ["F", "4b", 0, 0.5, 0.25]], "relaxed_in": "r²SCAN", "starting_structure": "a guess, made by putting other elements into another crystal's structure, and relaxing or resizing it with learned potentials"}, "ground_state": {"method": "r²SCAN", "program": "our DFT code", "energy_above_hull_meV_per_atom": 0, "magnetic_order": "ferromagnetic", "kind_of_order_is_decided_in_this_method": false}, "notes_on_the_results": {"notes": ["Within 1.5 eV of the Fermi level the density of states, per eV and atom and averaged over about 0.1 eV, is highest (1.05) at −0.75 eV. It stays above half of that from −1.53 to −0.43 eV, which reaches beyond those 1.5 eV. Unaveraged, it is under 0.002, as in a gap or a very light band, from about +0.33 to +1.08 eV.", "The remaining notes are on the crystal's structure and ground state.", "The magnetic order is undecided, since the lowest states are too close to rank with confidence. DFT often gives a metal weak moments that the real one lacks, so this one's may not be real."]}, "run_times": {"this_property": ["Our DFT code, r²SCAN single point with density of states, 2 runs (18 atoms, 5×5×5 k-mesh, 9×9×9 k-mesh for the density of states, spin-polarised): 83 to 84 s each on 16 vCPUs (AMD EPYC).", "Of these, the runs added for the analysis of the shells (methods run: r²SCAN) used 22 vCPU-minutes.", "Of these, the runs added for the analysis of the Fermi level (methods run: r²SCAN) used 22 vCPU-minutes.", "A calculation may also rest on runs that weren't added for it."]}}